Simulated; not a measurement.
{"film": "amorphous In–Ga–Zn oxide (In:Ga:Zn = 1:3:2)", "defect": "an oxygen vacancy", "series": "Oxygen vacancies in amorphous In–Ga–Zn oxide (In:Ga:Zn = 1:3:2), from site to site", "method": "Plane-wave PAW DFT in our DFT code, at the one k-point (¼, ¼, ¼) and at the film's own fixed lattice. r²SCAN found the structures, with the middle of a smooth cutoff at 330 eV in the searches and then at 540 eV. HSE06, DD-PBE0 and HISS are single points at those structures, at 510 eV. DD-PBE0 has 1/ε∞ = 0.294 of exact exchange, by the film's calculated ε∞, and HISS is a double range-separated hybrid. An even number of electrons was relaxed without spin, and then tested for a lower magnetic state in r²SCAN, but in the hybrids only at saddles with a narrow gap. \"HSE06, relaxed\" is no single point, but has each structure converged again in HSE06. At each charge DFT relaxed starting structures about the site, and for a full shell that stayed there a learned potential proposed more. The lowest form at the site was taken, which needn't be the lowest in the cell. Where hops were searched, it then settled, step by step, into any lower minimum that it reaches with its electrons kept, either over less than 0.2 eV or, if that minimum is no hop away, by a way no higher than its lowest hop. Values are for the settled form unless they say otherwise. A vacancy lies at that O site of the perfect film which is left over when all O are matched to those by the least movement, so it can move while trapped electrons stay on some of the same metals. An ionised one often settles at another site, and its main level then includes that move. Annealing, which wasn't done, would let an ionised one find lower sites and the glass close up further about it, and so raise its levels. A hop moves an O or H by over 1.5 Å to another site, or changes what an H is bonded to. It keeps any trapped electrons at every minimum and saddle on its way, and in r²SCAN has a barrier back of at least 0.15 eV. Its barrier is r²SCAN's highest saddle over the start, with no zero-point energy or correction for images. Where it has several, those within 0.1 eV of that one were tested too, and some lower ones, as where its prefactor is large. Its rate adds the waiting time over any of them that lengthens the wait by a quarter or more in some method. An untested one may still be the slowest. A rate is along that one way, and counts no time in any minimum but the start. A hop's end may fall further. A single hop may be undone, so these aren't the activation energies of diffusion. Climbing-image nudged elastic bands (NEBs) ran towards the likeliest neighbouring minima. A saddle was sought at each hump, and any that converged was relaxed down both sides, until saddles, or NEBs with no hump, joined the two ends, or a few rounds had run. The lowest hops found are given, with each sort of end in turn. Rates are from harmonic transition-state theory with quantum modes and no thermal expansion, times Skodje and Truhlar's tunnelling factor for a parabolic barrier. A prefactor is one saddle's rate divided by exp(−barrier/kT), so it includes the zero-point energy, which the barrier leaves out. Every method's rate has r²SCAN's prefactor, in which any other mode within 15 cm⁻¹ of zero counts as 15. The modes are the whole cell's, at the lower cutoff. Structures and charges are r²SCAN's. In, Ga and Zn count as bonded to O within 2.65, 2.35 and 2.5 Å, and to H within 2.45, 2.2 and 2.25. A bond to O is broken or made if it passes that by 0.15 Å on both sides. Coordinates are in Å from the O, the vacant site, the H or the middle of two H.", "film's_making": "The film is modelled by 8 cubic, periodic and stoichiometric cells of 168 atoms, with no surface and no hydrogen of their own. A learned potential cooled each from a melt, at 10 K/ps from 1,900 to 700 K, at no pressure. r²SCAN relaxed the cells to zero pressure, though a cube keeps a shear stress of about 1 GPa, and aged them: it put a vacancy (neutral, and +2) or a proton at each O, or a hydride beside each metal atom, relaxed, undid that and relaxed again, and kept any form that was over 0.04 eV lower with no O–O or metal–metal bond. A wider search can still find lower ones. A sputtered or ALD film isn't made so, and its structure may differ.", "known_errors": "At 34 sites r²SCAN's search was repeated with twice the effort and another seed. Of their 50 lowest barriers, 37 stayed within 0.05 eV. The rest moved by a median of 24%, and three several-fold, mostly as the defect began in another form. At the full cutoff and with opposite finite differences, 12 hops' r²SCAN prefactors moved by 0.08 of a decade (root mean square; 20%), but the harmonic approximation itself wasn't tested. Converged again in cells eight times as large, in r²SCAN at the lower cutoff, 61 barriers moved by 0.10 eV (root mean square; 12% of their mean), and most where the defect rearranges the film widely. Nine more had saddles whose filled level lay over r²SCAN's conduction edge or within 0.3 eV of it, and at least four of those ionised. Even with their electrons kept at the defect, the nine fell by 25% on average (17% in HSE06 at those structures), and two by over 75%. At the same structures, 31 r²SCAN barriers differed in VASP by 0.05 eV (root mean square; 6%). Against the RPA at the same structures, 36 barriers of defects with H were on average 12% lower in r²SCAN, and 7 to 8% in HSE06 and DD-PBE0, while HISS's scattered by 12%. For 24 of bare vacancies, the root mean square difference was 5% in HSE06 and DD-PBE0, 10% in r²SCAN and 14% in HISS. ", "lab_check": "We found no measured barrier or rate that is known to be this defect's, so these values are unchecked. Models of films' anneals and transistors' drift that were built on like calculations have missed their tests against measurements.", "cell": {"atoms": "In12 Ga36 Zn24 O96", "side_Å": 12.82, "film's_density_g/cm³": 5.48}, "site": "cell 1, site 112 (Ga2Zn), an O that was chosen at random, apart from its cell's others, but its defect then led to a lower form of the cell, in which it needn't be a typical one", "charges": [{"charge": "+2", "start": {"vacant_O_site_in_the_perfect_film": {"Bader_charge_e": -1.31, "electron's_potential_energy_over_the_mean_at_O_eV": 0.16}}, "search": "11 relaxations at neighbouring places, 30 NEBs and 30 saddles", "hops": [{"hop": "the vacancy moves", "saddles_on_the_way": 4, "at_the_highest": "a rearrangement on the way", "film's_change": {"furthest_move": "O by 2.41 Å", "move_over_0.5_Å": "7 O, 3 Ga and 4 Zn", "bonds_broken": "2 In–O, 4 Ga–O and 5 Zn–O", "bonds_made": "1 In–O, 4 Ga–O and 3 Zn–O"}, "saddle": {"its_unstable_mode_moves_most": "Ga", "moving_O's_metals": "Ga at 1.98 Å (6 O), Zn at 1.99 Å (4 O), In at 2.10 Å (6 O)", "atoms_within_3.5_Å_of_the_moving_O_xyz": "O 0.00 0.00 0.00; Ga -0.06 -0.87 -1.78; Zn 1.67 1.07 0.21; In 0.53 -1.57 1.29; Ga -2.28 -0.32 0.68; O -2.22 -0.60 -1.15; O 0.01 -2.60 -0.64; O 2.71 -0.82 0.64; O 1.85 -0.82 -2.09; O -1.84 -2.01 1.42; O -0.69 0.59 -2.94; O 0.23 -0.45 3.08; O -2.44 1.30 1.52; O -1.86 2.39 -1.15; O 1.92 2.02 1.85; Ga -2.35 0.93 -2.23; O 2.68 1.71 -1.31", "imaginary_wavenumber_cm⁻¹": 66}, "end": {"metals_about_the_emptied_site": "Ga2Zn"}, "end_over_the_start_eV": {"r²SCAN": -0.97, "HSE06": -1.07, "DD-PBE0": -1.09, "HISS": -1.15, "HSE06, relaxed": -1.06}, "barrier's_range_across_methods": {"eV": 0.06, "percent_of_their_mean": 31}, "zero-point_change_eV": -0.01, "other_saddles_that_slow_it": [{"over_r²SCAN's_highest_eV": {"r²SCAN": -0.01, "HSE06": -0.04, "DD-PBE0": -0.03, "HISS": -0.02}, "imaginary_wavenumber_cm⁻¹": 77, "zero-point_change_eV": -0.02, "prefactor_THz": {"100 °C": 1.9, "250 °C": 1.7, "400 °C": 1.7}}], "rates": {"100 °C": {"prefactor_THz": 5.0, "log10_of_the_rate_per_second": {"r²SCAN": 9.5, "HSE06": 10.3, "DD-PBE0": 10.0, "HISS": 9.3, "HSE06, relaxed": 10.1}, "range_in_decades": 0.9}, "250 °C": {"prefactor_THz": 4.9, "log10_of_the_rate_per_second": {"r²SCAN": 10.2, "HSE06": 10.8, "DD-PBE0": 10.6, "HISS": 10.1, "HSE06, relaxed": 10.7}, "range_in_decades": 0.7}, "400 °C": {"prefactor_THz": 4.8, "log10_of_the_rate_per_second": {"r²SCAN": 10.6, "HSE06": 11.1, "DD-PBE0": 10.9, "HISS": 10.6, "HSE06, relaxed": 11.0}, "range_in_decades": 0.5}}, "notes": ["Its rates count the other saddle given too, while the barrier and the prefactor beside them are those of r²SCAN's highest alone. A height over it is from single points at both saddles, as the search left them, with spin tested only at a narrow gap. Relaxed HSE06 takes HSE06's."]}, {"hop": "the vacancy moves", "saddles_on_the_way": 4, "film's_change": {"furthest_move": "O by 3.03 Å", "move_over_0.5_Å": "6 O, 4 Ga, 4 Zn and 1 In", "bonds_broken": "2 In–O, 3 Ga–O and 6 Zn–O", "bonds_made": "2 In–O, 4 Ga–O and 4 Zn–O"}, "saddle": {"its_unstable_mode_moves_most": "Ga", "moving_O's_metals": "Ga at 1.89 Å (4 O), Ga at 1.96 Å (4 O), Zn at 2.43 Å (5 O)", "imaginary_wavenumber_cm⁻¹": 96}, "end": {"metals_about_the_emptied_site": "InGaZn"}, "end_over_the_start_eV": {"r²SCAN": -0.14, "HSE06": -0.27, "DD-PBE0": -0.26, "HISS": -0.26, "HSE06, relaxed": -0.25}, "barrier's_range_across_methods": {"eV": 0.17, "percent_of_their_mean": 40}, "zero-point_change_eV": -0.06, "rates": {"100 °C": {"prefactor_THz": 13.0, "log10_of_the_rate_per_second": {"r²SCAN": 7.5, "HSE06": 8.1, "DD-PBE0": 7.1, "HISS": 5.8, "HSE06, relaxed": 7.8}, "range_in_decades": 2.3}, "250 °C": {"prefactor_THz": 10.0, "log10_of_the_rate_per_second": {"r²SCAN": 9.0, "HSE06": 9.4, "DD-PBE0": 8.7, "HISS": 7.8, "HSE06, relaxed": 9.3}, "range_in_decades": 1.7}, "400 °C": {"prefactor_THz": 9.4, "log10_of_the_rate_per_second": {"r²SCAN": 9.8, "HSE06": 10.2, "DD-PBE0": 9.7, "HISS": 8.9, "HSE06, relaxed": 10.0}, "range_in_decades": 1.3}}}, {"hop": "the vacancy moves", "saddles_on_the_way": 1, "film's_change": {"furthest_move": "O by 2.21 Å", "move_over_0.5_Å": "4 O and 1 Ga", "bonds_broken": "2 Ga–O and 2 Zn–O", "bonds_made": "2 Ga–O and 1 Zn–O"}, "saddle": {"its_unstable_mode_moves_most": "O", "moving_O's_metals": "Ga at 1.76 Å (4 O), Zn at 1.91 Å (5 O)", "atoms_within_3.5_Å_of_the_moving_O_xyz": "O 0.00 0.00 0.00; Ga 0.32 1.24 1.21; Zn -1.64 -0.77 -0.63; Ga 0.88 -2.50 0.34; O -0.98 -2.60 0.25; O -0.92 -0.88 -2.50; O 1.75 -1.88 -1.16; O 2.19 1.09 1.49; O 0.18 0.19 2.92; O -2.89 0.86 -0.63; O -0.63 2.79 1.37; Ga 1.91 -0.43 2.56; Zn 3.06 -0.50 -1.04; Ga 0.61 -1.87 -2.61; O 1.73 -2.19 1.93; Ga -1.43 -0.61 3.11", "imaginary_wavenumber_cm⁻¹": 116}, "end": {"metals_about_the_emptied_site": "Ga2Zn"}, "end_over_the_start_eV": {"r²SCAN": -0.98, "HSE06": -1.1, "DD-PBE0": -1.12, "HISS": -1.24, "HSE06, relaxed": -1.09}, "barrier's_range_across_methods": {"eV": 0.05, "percent_of_their_mean": 7}, "zero-point_change_eV": 0.01, "rates": {"100 °C": {"prefactor_THz": 6.5, "log10_of_the_rate_per_second": {"r²SCAN": 2.9, "HSE06": 3.6, "DD-PBE0": 3.4, "HISS": 3.6, "HSE06, relaxed": 3.3}, "range_in_decades": 0.7}, "250 °C": {"prefactor_THz": 7.1, "log10_of_the_rate_per_second": {"r²SCAN": 5.8, "HSE06": 6.2, "DD-PBE0": 6.1, "HISS": 6.2, "HSE06, relaxed": 6.1}, "range_in_decades": 0.5}, "400 °C": {"prefactor_THz": 7.4, "log10_of_the_rate_per_second": {"r²SCAN": 7.3, "HSE06": 7.7, "DD-PBE0": 7.6, "HISS": 7.7, "HSE06, relaxed": 7.6}, "range_in_decades": 0.4}}}]}, {"charge": "0", "start": {"vacant_O_site_in_the_perfect_film": {"Bader_charge_e": -1.31, "electron's_potential_energy_over_the_mean_at_O_eV": 0.16}, "trapped_electrons": {"of_the_highest_filled_level": "Ga with 3 O has 12% (and gains 0.65 e), Ga with 3 O has 11% (and gains 0.56 e)", "closest_of_those_metals": "Ga–Ga at 2.57 Å, against 3.10 in the perfect film"}}, "search": "12 relaxations at neighbouring places, 17 NEBs and 20 saddles", "ionising": "It can give electrons to the conduction band. In r²SCAN the lowest such way found has its top 1.74 eV over the start. That is only an upper bound, and has no rate, since the band lies well over its true edge at this k-point.", "hops": [{"hop": "the vacancy moves", "saddles_on_the_way": 1, "film's_change": {"furthest_move": "O by 3.02 Å", "move_over_0.5_Å": "2 O, 3 Zn and 2 Ga", "bonds_broken": "1 Ga–O and 3 Zn–O", "bonds_made": "2 Ga–O and 4 Zn–O"}, "saddle": {"its_unstable_mode_moves_most": "O", "moving_O's_metals": "Ga at 1.89 Å (3 O), Ga at 1.97 Å (4 O), Ga at 2.07 Å (4 O), Zn at 2.41 Å (5 O)", "imaginary_wavenumber_cm⁻¹": 206}, "end": {"trapped_electrons": {"of_the_highest_filled_level": "Ga with 3 O has 36% (and gains 1.05 e), Zn with 4 O has 6% (and gains 0.09 e)", "closest_of_those_metals": "Ga–Zn at 2.65 Å, against 2.94 in the perfect film"}, "metals_about_the_emptied_site": "Ga2Zn"}, "end_over_the_start_eV": {"r²SCAN": 0.15, "HSE06": 0.16, "DD-PBE0": 0.18, "HISS": 0.25, "HSE06, relaxed": 0.14}, "barrier's_range_across_methods": {"eV": 0.9, "percent_of_their_mean": 47}, "zero-point_change_eV": -0.12, "rates": {"100 °C": {"prefactor_THz": 1000.0, "log10_of_the_rate_per_second": {"DD-PBE0": -12.6, "HISS": -18.2, "HSE06, relaxed": -9.6}, "range_in_decades": 8.6}, "250 °C": {"prefactor_THz": 640.0, "log10_of_the_rate_per_second": {"DD-PBE0": -4.9, "HISS": -8.9, "HSE06, relaxed": -2.7}, "range_in_decades": 6.1}, "400 °C": {"prefactor_THz": 520.0, "log10_of_the_rate_per_second": {"DD-PBE0": -0.6, "HISS": -3.7, "HSE06, relaxed": 1.1}, "range_in_decades": 4.8}}, "notes": ["At the saddle, in r²SCAN and HSE06, the highest filled level lies over the conduction edge or within 0.3 eV of it, so in a larger cell the band may take its electrons."]}]}], "note_on_the_runs": "A run of rough relaxations has up to four, with the time of all and the steps of the longest.", "run_times": ["rough r²SCAN relaxations of a search, in our DFT code, 16 runs (167 atoms): 56 to 583 s each on 8 vCPUs (AMD EPYC, Intel Xeon).", "rough r²SCAN bands, with their saddles and descents, in our DFT code, 141 runs (167 atoms): 86 to 2,138 s each on 8 vCPUs (AMD EPYC, Intel Xeon).", "r²SCAN saddle search and single point, in our DFT code, 5 runs (167 atoms): 274 to 660 s each on 8 vCPUs (AMD EPYC, Intel Xeon).", "single points in HSE06, DD-PBE0, HISS, with the search for lower states, in our DFT code, 2 runs (167 atoms): 48 to 79 s each on one H100.", "HSE06 saddle search and single point, in our DFT code (167 atoms): 31 s on one H100.", "r²SCAN relaxation and single point, in our DFT code, 4 runs (167 atoms): 207 to 244 s each on 8 vCPUs (AMD EPYC).", "HSE06 relaxation and single point, in our DFT code (167 atoms): 25 s on one H100.", "the whole cell's rough r²SCAN force constants, by finite differences, in our DFT code, 5 runs (167 atoms): 155 to 194 s each on one H200.", "the whole cell's rough r²SCAN force constants, by finite differences, in our DFT code, 4 runs (167 atoms): 181 to 200 s each on one H100.", "single points in HSE06, DD-PBE0, HISS, with the search for lower states, in our DFT code, 6 runs (167 atoms): 37 to 142 s each on one H200.", "HSE06 saddle search and single point, in our DFT code, 3 runs (167 atoms): 25 to 33 s each on one H200.", "HSE06 relaxation and single point, in our DFT code, 3 runs (167 atoms): 19 to 27 s each on one H200.", "single points in r²SCAN, HSE06, DD-PBE0, HISS, with the search for lower states, in our DFT code, 4 runs (167 atoms): 44 to 112 s each on one H100."]}